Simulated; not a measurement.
{"series": "Adsorption of SiMeCl3 on monoclinic HfO₂(-111)", "what_changes": "how the surface is ended", "about": "These values are gathered from the members' own records, and the series may have further members that aren't given here. A pair of members is compared in the methods that have both. The methods disagree on it if two put it in opposite orders, each by more than any stated margin, and it's otherwise too close to tell if one is within that margin. Signs are counted likewise. A percentage is null where the mean size is within the margin. Agreement between methods doesn't show that they're right.", "quantities": [{"quantity": "adsorption energy, in eV", "methods_and_checks": ["Plane-wave PAW DFT, with one adsorbate in a periodic slab's cell. A learned potential proposed the poses, r²SCAN+rVV10 relaxed the best, and the other functionals took its lowest structure, which they relaxed again on metals and left as it was elsewhere, so another form may be lower in them. Each value is for the lowest structure found in which the adsorbate stays whole, counted from the clean slab and the free adsorbate, and is negative for binding. A member that reacted in every start, or in effect in its lowest structure, is missing. Reactions weren't searched for and no barrier was calculated, so a member with no remark on a lower product may be only metastable too. Members can also differ in their cell, as each one's coverage shows, and unlike surfaces in their slab's thickness and in how fully they're ended."], "members": [{"member": "bare monoclinic HfO₂(-111)", "note": "0.8 per nm²; Cl bonded to the surface's Hf at 2.64 Å; the search also met a lower product of a reaction, at -3.00 eV in r²SCAN+rVV10; its class is unchecked against measurements", "r²SCAN+rVV10": -1.56, "rev-vdW-DF2": -1.23, "RPBE-D3": -0.97, "HSE06-D3": -1.79, "ωB97M-V": -1.67}, {"member": "fluorinated monoclinic HfO₂(-111), with 18.3 F per nm²", "note": "0.8 per nm²; no bond to the surface; counted from a metastable form of the clean slab; its class is unchecked against measurements", "r²SCAN+rVV10": -0.53, "rev-vdW-DF2": -0.41, "RPBE-D3": -0.41, "HSE06-D3": -0.64, "ωB97M-V": -0.57}, {"member": "hydroxylated monoclinic HfO₂(-111), with 2.3 terminal OH and 2.3 bridging OH per nm²", "note": "0.8 per nm²; Cl bonded to the surface's Hf at 2.69 Å, hydrogen-bonded; the search also met a lower product of a reaction, at -2.51 eV in r²SCAN+rVV10; its class is unchecked against measurements", "r²SCAN+rVV10": -1.34, "rev-vdW-DF2": -1.06, "RPBE-D3": -0.89, "HSE06-D3": -1.5, "ωB97M-V": -1.43}], "agreement": {"margin": 0.05, "all methods": {"on_each_member's_sign": {"agree": 3, "disagree": 0}, "on_each_pair's_order": {"agree": 3, "disagree": 0}}, "rev-vdW-DF2 against r²SCAN+rVV10": {"on_each_member's_sign": {"agree": 3, "disagree": 0}, "on_each_pair's_order": {"agree": 3, "disagree": 0}, "mean_difference": 0.243, "mean_absolute_difference_as_percent_of_the_mean_size": 21.3, "mean_absolute_difference_in_changes_between_members_as_percent_of_their_mean_size": 20.4}, "RPBE-D3 against r²SCAN+rVV10": {"on_each_member's_sign": {"agree": 3, "disagree": 0}, "on_each_pair's_order": {"agree": 3, "disagree": 0}, "mean_difference": 0.387, "mean_absolute_difference_as_percent_of_the_mean_size": 33.8, "mean_absolute_difference_in_changes_between_members_as_percent_of_their_mean_size": 45.6}, "HSE06-D3 against r²SCAN+rVV10": {"on_each_member's_sign": {"agree": 3, "disagree": 0}, "on_each_pair's_order": {"agree": 3, "disagree": 0}, "mean_difference": -0.167, "mean_absolute_difference_as_percent_of_the_mean_size": 14.6, "mean_absolute_difference_in_changes_between_members_as_percent_of_their_mean_size": 11.7}, "ωB97M-V against r²SCAN+rVV10": {"on_each_member's_sign": {"agree": 3, "disagree": 0}, "on_each_pair's_order": {"agree": 3, "disagree": 0}, "mean_difference": -0.08, "mean_absolute_difference_as_percent_of_the_mean_size": 7.0, "mean_absolute_difference_in_changes_between_members_as_percent_of_their_mean_size": 6.8}}}]}